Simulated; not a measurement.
{"series": "added HF (2/3 for each (1×1) cell), on bare (110) faces of the class: oxide", "what_changes": "the material, and with it the slab's cell and thickness", "about": "These values are gathered from the members' own records, and the series may have further members that aren't given here. A pair of members is compared in the methods that have both. The methods disagree on it if two put it in opposite orders, each by more than any stated margin, and it's otherwise too close to tell if one is within that margin. Signs are counted likewise. A percentage is null where the mean size is within the margin. Agreement between methods doesn't show that they're right.", "quantities": [{"quantity": "the mean energy of HF(g) → HF(surface, split or whole), in eV", "methods_and_checks": ["r²SCAN+rVV10, on the lowest structures that a search on learned potentials and DFT's relaxations found. A mean or a change counts from the starting surface. RPBE, rev-vdW-DF2 and HSE06 are single points on the r²SCAN+rVV10 structures and lattice, and of those only rev-vdW-DF2 has dispersion. The cell keeps the untreated lattice, so a modified layer can be strained. Energies have no zero-point, thermal or spin–orbit terms, and none is a barrier. These values haven't been checked against measurements."], "members": [{"member": "bare rutile GeO₂(110), at 3.7 per nm²", "note": "The added atoms lie on the surface, and break none of its back bonds. Still whole: 0 of the 4 HF.", "r²SCAN+rVV10": -1.79, "RPBE": -0.94, "rev-vdW-DF2": -1.46, "HSE06": -1.46}, {"member": "bare rutile SnO₂(110), at 3.1 per nm²", "note": "The added atoms lie on the surface, and break none of its back bonds. Still whole: 0 of the 4 HF.", "r²SCAN+rVV10": -2.21, "RPBE": -1.4, "rev-vdW-DF2": -1.86, "HSE06": -1.9}, {"member": "bare rutile TiO₂(110), at 3.5 per nm²", "note": "Back bonds broken in the cell: 4. Added atoms that lie beneath a neighbour, other than H on N, O or a halogen: 0. Still whole: 0 of the 4 HF. New bonds among the surface's own atoms: 2 Ti–O. Formed, and still on the surface: 2 H₂O (2 bonded to an atom of the surface).", "r²SCAN+rVV10": -1.63, "RPBE": -0.92, "rev-vdW-DF2": -1.41, "HSE06": -1.33}], "agreement": {"margin": 0.03, "all methods": {"on_each_member's_sign": {"agree": 3, "disagree": 0}, "on_each_pair's_order": {"agree": 2, "disagree": 0, "too_close_to_tell": 1}}, "RPBE against r²SCAN+rVV10": {"on_each_member's_sign": {"agree": 3, "disagree": 0}, "on_each_pair's_order": {"agree": 2, "disagree": 0, "too_close_to_tell": 1}, "mean_difference": 0.79, "mean_absolute_difference_as_percent_of_the_mean_size": 42.1, "mean_absolute_difference_in_changes_between_members_as_percent_of_their_mean_size": 24.1}, "rev-vdW-DF2 against r²SCAN+rVV10": {"on_each_member's_sign": {"agree": 3, "disagree": 0}, "on_each_pair's_order": {"agree": 3, "disagree": 0}, "mean_difference": 0.3, "mean_absolute_difference_as_percent_of_the_mean_size": 16.0, "mean_absolute_difference_in_changes_between_members_as_percent_of_their_mean_size": 22.4}, "HSE06 against r²SCAN+rVV10": {"on_each_member's_sign": {"agree": 3, "disagree": 0}, "on_each_pair's_order": {"agree": 3, "disagree": 0}, "mean_difference": 0.313, "mean_absolute_difference_as_percent_of_the_mean_size": 16.7, "mean_absolute_difference_in_changes_between_members_as_percent_of_their_mean_size": 5.2}}}, {"quantity": "the rise of the vacuum level over the slab's inside, in eV", "methods_and_checks": [{"for": ["bare rutile GeO₂(110), at 3.7 per nm²", "bare rutile SnO₂(110), at 3.1 per nm²"], "about": "r²SCAN+rVV10, on the lowest structures that a search on learned potentials and DFT's relaxations found. A mean or a change counts from the starting surface. RPBE, rev-vdW-DF2 and HSE06 are single points on the r²SCAN+rVV10 structures and lattice, and of those only rev-vdW-DF2 has dispersion. The cell keeps the untreated lattice, so a modified layer can be strained. Energies have no zero-point, thermal or spin–orbit terms, and none is a barrier. These values haven't been checked against measurements."}, {"for": ["bare rutile TiO₂(110), at 3.5 per nm²"], "about": "r²SCAN+rVV10, on the lowest structures that a search on learned potentials and DFT's relaxations found. A mean or a change counts from the starting surface. RPBE, rev-vdW-DF2 and HSE06 are single points on the r²SCAN+rVV10 structures and lattice, and of those only rev-vdW-DF2 has dispersion. The cell keeps the untreated lattice, so a modified layer can be strained. Energies have no zero-point, thermal or spin–orbit terms, and none is a barrier. These values haven't been checked against measurements. A rebuilt layer's shift of levels depends on the structure that its search ended in, which all the methods share. In 76 such layers a second search moved it by a mean 22% (0.24 eV) in r²SCAN+rVV10, and by up to 2 eV, with a change of sign. It moved 78 plain overlayers' shifts by a mean 4%, and seven of those by 0.05 to 0.5 eV."}], "members": [{"member": "bare rutile GeO₂(110), at 3.7 per nm²", "r²SCAN+rVV10": -0.22, "RPBE": -0.16, "rev-vdW-DF2": -0.19, "HSE06": -0.2}, {"member": "bare rutile SnO₂(110), at 3.1 per nm²", "r²SCAN+rVV10": 0.15, "RPBE": 0.22, "rev-vdW-DF2": 0.19, "HSE06": 0.15}, {"member": "bare rutile TiO₂(110), at 3.5 per nm²", "r²SCAN+rVV10": 0.04, "RPBE": 0.07, "rev-vdW-DF2": 0.03, "HSE06": 0.06}], "agreement": {"margin": 0.03, "all methods": {"on_each_member's_sign": {"agree": 2, "disagree": 0, "too_close_to_tell": 1}, "on_each_pair's_order": {"agree": 3, "disagree": 0}}, "RPBE against r²SCAN+rVV10": {"on_each_member's_sign": {"agree": 3, "disagree": 0}, "on_each_pair's_order": {"agree": 3, "disagree": 0}, "mean_difference": 0.0533, "mean_absolute_difference_as_percent_of_the_mean_size": 39.0, "mean_absolute_difference_in_changes_between_members_as_percent_of_their_mean_size": 10.8}, "rev-vdW-DF2 against r²SCAN+rVV10": {"on_each_member's_sign": {"agree": 2, "disagree": 0, "too_close_to_tell": 1}, "on_each_pair's_order": {"agree": 3, "disagree": 0}, "mean_difference": 0.02, "mean_absolute_difference_as_percent_of_the_mean_size": 19.5, "mean_absolute_difference_in_changes_between_members_as_percent_of_their_mean_size": 13.5}, "HSE06 against r²SCAN+rVV10": {"on_each_member's_sign": {"agree": 3, "disagree": 0}, "on_each_pair's_order": {"agree": 3, "disagree": 0}, "mean_difference": 0.0133, "mean_absolute_difference_as_percent_of_the_mean_size": 9.8, "mean_absolute_difference_in_changes_between_members_as_percent_of_their_mean_size": 5.4}}}]}